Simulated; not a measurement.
{"property": "binding of a point defect to a dislocation", "host": "Nb", "host_structure": "bcc", "dislocation": "1/2⟨111⟩ 71° mixed dislocation", "burgers_vector": "1/2⟨111⟩, 2.83 Å long", "line": "⟨111⟩", "glide_plane": "{110}", "defect": "interstitial F", "series": ["Interstitials at the 1/2⟨111⟩ 71° mixed dislocation in Nb, by defect", "Interstitial F at the dislocations of Nb, by dislocation", "Interstitial F at the 1/2⟨111⟩ 71° mixed dislocation in bcc elements, by host"], "definition": "The defect's energy in the perfect crystal less that at its best place found at the core, each over the same cell without it, so that a positive value means attraction. The defect is defined by the atoms added and removed, and may take any shape.", "cell": "A periodic cell of 414 atoms, 8.5 Å long along the line, has two straight dislocations of opposite sign. Each lies 19 Å from the nearest other, and the cell was strained to cancel its mean normal stresses across the line, which leaves shear stresses of up to 0.2 GPa. One dislocation takes the defect.", "method": "Plane-wave PAW DFT in our DFT code, at 0 K, with no vibrations or spin–orbit coupling. Every run has a cutoff of 330 eV (the middle of its fade, and below the program's default for many elements) and Gaussian smearing of 0.25 eV. PBEsol relaxed the structures, at its own lattice. The values in r²SCAN and RPBE are single points on those, scaled to each one's own volume. Each supercell's energy follows our DFT code's search for lower electronic states, magnetic ones included. The reference is a perfect supercell of 216 atoms with the same length along the line. Forces are under 0.02 eV/Å, with the atoms over 11 Å across the line from the defect held, on a 1×1×2 k-mesh that is shifted by a quarter step. Half-shifted meshes of 2×2×7 and 3×3×7 in the two cells, run from the same moments with no new search, change PBEsol's binding by +0.05 eV, which is added to each method's value. They also decide between places within 0.08 eV.", "search": "At the core the learned potential PET-MAD made 88 relaxations, from unlike hollows and other places and from random leaps. DFT relaxed 4 structures: the lowest of those. The perfect crystal was searched likewise, with 1 in DFT.", "known_errors": "This kind of calculation narrowly missed its check against measurements. r²SCAN gave 9 of 13 bindings within a factor of 1.5 (median error 18%), while H in Al, N in Fe, O in Ta and Ag in Al were 36 to 70% too weak. Differences between like cases had 13 of 16 signs right, but a median error of 53%, where 50% was allowed. That covers only the hosts Al, Fe, Ni, Cu, Ag, Ta and W. In a test with embedded-atom potentials, this cell bound a vacancy 14% more strongly in W and 15% more strongly in Fe than a cell over twice as wide. In 5 DFT repeats, a line at least half as long again changed the binding by 0.015 eV (3%) on average. In 11 random cases, a search twice as wide and from another seed changed none by over 0.03 eV (3%). On nine bindings in Al, Cu, Mo and W, eight of them in smaller cells, r²SCAN in VASP differed by 0.012 eV (2%) on average, and by at most 0.035 eV (9%). On 27 in Al, Nb and Ta it differed by 0.029 eV (4%) on average, and most for Fe, whose moments differed too: by 0.12 eV (14%) in Ta, and by 0.23 eV in Nb, where our DFT code found no binding. In 58 tests of r²SCAN, PBEsol and RPBE on small cells, these settings gave forces within 0.5% of those at 600 eV with the default cores.", "binding_energy_eV": {"PBEsol": 0.66, "r²SCAN": 0.49, "RPBE": 0.68}, "agreement": "All find attraction. They span 0.19 eV, or 31% of their mean size.", "by_place": {"about": "PBEsol's binding at each unlike place that it relaxed, on the relaxations' mesh, plus the finer meshes' change of the best place's binding. So the other rows can be 0.1 eV off.", "columns": ["x from the core's middle (Å)", "y", "the clean site's volume (% over the crystal's)", "nearest atoms", "binding (eV)"], "rows": [[0.3, 1.8, 4.2, "5 Nb at 2.15–2.68 Å", 0.66], [-0.2, 2.3, 6.6, "5 Nb at 2.17–2.60 Å", 0.61], [3.1, 1.9, 4.7, "5 Nb at 2.16–2.42 Å", 0.53]]}, "structures_in_PBEsol": {"about": "Of the main states. Atoms are given in Å from the guest, with z along the line, and at the core y normal to {110}. The crystal's nearest neighbours are 2.83 Å apart. An interstitial's clean site is the six nearest atoms of the clean cell. A Löwdin charge depends on its basis, and suits only a comparison of the two places.", "clean_core": {"atoms_unlike_the_crystal's_by_common_neighbour_analysis_in_2.83_ang_of_line": {"other": 4}}, "at_the_core": {"ang_from_the_core's_middle": 1.9, "side": "away from the extra half-plane (stretched)", "clean_site's_Voronoi_volume_percent_over_the_crystal's": 4.2, "nearest_atoms": "5 Nb at 2.15–2.68 Å", "host_atoms_that_moved_over_0.3_bonds": 0, "Lowdin_charge_e": -0.38, "moment_added_to_the_cell_muB": 0.0, "atoms": ["F 0.00 0.00 0.00", "Nb 1.64 0.05 -1.38", "Nb -2.16 -0.01 0.39", "Nb 1.49 0.05 1.67", "Nb -0.24 2.23 -0.43", "Nb 0.92 -2.52 0.00", "Nb -1.50 -2.57 -0.89", "Nb -1.93 -0.02 -2.55", "Nb -0.27 2.25 2.44", "Nb -1.50 -2.54 1.93", "Nb 2.63 2.34 0.63", "Nb -1.84 0.01 3.22", "Nb 0.91 -2.47 -2.80", "Nb 0.89 -2.45 2.84", "Nb -0.25 2.22 -3.25", "Nb 3.34 -2.20 0.82", "Nb -3.14 2.30 1.35", "Nb -3.10 2.28 -1.50", "Nb 2.65 2.35 -2.23"]}, "in_the_perfect_crystal": {"nearest_atoms": "6 Nb at 2.08–2.36 Å", "host_atoms_that_moved_over_0.3_bonds": 0, "Lowdin_charge_e": -0.33, "moment_added_to_the_cell_muB": 0.0, "atoms": ["F 0.00 0.00 0.00", "Nb -0.84 -1.46 -1.21", "Nb 0.85 1.46 1.21", "Nb -0.68 -1.19 1.91", "Nb 0.69 1.19 -1.92", "Nb -2.04 1.18 0.00", "Nb 2.05 -1.18 0.00", "Nb -2.00 1.18 2.84", "Nb 2.02 -1.15 2.84", "Nb -2.02 1.15 -2.84", "Nb 2.00 -1.18 -2.84", "Nb -3.35 -1.17 0.92", "Nb 3.36 1.17 -0.92", "Nb 0.67 -3.49 0.92", "Nb -0.67 3.49 -0.92", "Nb 0.69 1.20 3.85", "Nb -0.69 -1.20 -3.86", "Nb -2.05 -3.55 -0.03", "Nb 2.05 3.55 0.03", "Nb -0.67 3.56 1.94", "Nb -3.42 -1.19 -1.94", "Nb 0.68 -3.56 -1.95", "Nb 3.42 1.19 1.94"]}}, "run_times": ["PBEsol relaxation of the host alone in the dipole's cell, with a search for lower electronic states, in our DFT code (414 atoms): 89 s on one H100.", "a search of a defect's sites and shapes, with the learned potential PET-MAD, 2 runs (216 to 414 atoms): 123 to 523 s each on 16 vCPUs (AMD EPYC).", "PBEsol relaxation of the defect in the dipole's cell, with a search for lower electronic states, in our DFT code, 4 runs (415 atoms): 107 to 132 s each on one H100.", "PBEsol single point of the host alone in the dipole's cell, on a finer mesh, in our DFT code (414 atoms): 35 s on one H100.", "PBEsol single point of the defect in the dipole's cell, on a finer mesh, in our DFT code, 2 runs (415 atoms): 90 to 106 s each on one H100.", "r²SCAN single point of the defect in the dipole's cell, with a search for lower electronic states, in our DFT code (415 atoms): 164 s on one H100.", "r²SCAN single point of the host alone in the dipole's cell, with a search for lower electronic states, in our DFT code (414 atoms): 125 s on one H100.", "RPBE single point of the defect in the dipole's cell, with a search for lower electronic states, in our DFT code (415 atoms): 103 s on one H100.", "RPBE single point of the host alone in the dipole's cell, with a search for lower electronic states, in our DFT code (414 atoms): 71 s on one H100.", "PBEsol relaxation of the host alone in the perfect supercell, with a search for lower electronic states, in our DFT code (216 atoms): 707 s on 16 vCPUs (AMD EPYC).", "PBEsol relaxation of the defect in the perfect supercell, with a search for lower electronic states, in our DFT code (217 atoms): 28 s on one H100.", "PBEsol single point of the host alone in the perfect supercell, on a finer mesh, in our DFT code (216 atoms): 22 s on one H200.", "PBEsol single point of the defect in the perfect supercell, on a finer mesh, in our DFT code (217 atoms): 29 s on one H100.", "r²SCAN single point of the defect in the perfect supercell, with a search for lower electronic states, in our DFT code (217 atoms): 41 s on one H100.", "r²SCAN single point of the host alone in the perfect supercell, with a search for lower electronic states, in our DFT code (216 atoms): 1,597 s on 16 vCPUs (AMD EPYC).", "RPBE single point of the defect in the perfect supercell, with a search for lower electronic states, in our DFT code (217 atoms): 29 s on one H100.", "RPBE single point of the host alone in the perfect supercell, with a search for lower electronic states, in our DFT code (216 atoms): 891 s on 16 vCPUs (AMD EPYC)."]}